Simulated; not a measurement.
{"formula": "Tl4PoSe5", "space_group": "I4/m", "property": "orbital make-up of the electronic states", "method": {"name": "r²SCAN+rVV10, with Löwdin's projections of the states", "program": "our DFT code", "known_error": "In our tests on 61 crystals, our DFT code and VASP agreed within 0.05 eV on a centre and 1 point on a share nine times in ten, but another choice of orbitals often changes a share by 10 to 60% of itself, and typically moves a centre by 0.1 eV, or by 0.3 for an early metal's d and 0.7 for a metal's p."}, "notes": ["Our DFT code projects the states on free atoms' orbitals, made orthogonal by Löwdin's method, and our own script averages over energy, so counts and shares are approximate.", "A shell's centre is the mean energy of the middle 80% of its filled states, over all its element's atoms, and its marks are the means around their 10% and 90% points. Its count includes its share of the bonds, so a formally empty shell has one too.", "Energies are from the Fermi level, and states are counted down to −17 eV. A shell may have gaps between its marks, so its centre is a mean and needn't be a level. Weight in a distant band can pull a mark far out, and the centre too.", "Densities of states are of both spins, and are converged to about 5%, except beside narrow peaks and in dips. Those at the Fermi level are averaged over about 0.1 eV, so beside a steep edge they take in its tail.", "The rest of the states lies in shells that aren't named, such as most elements' outer s, or in no orbital, as between the atoms.", "These states are calculated without spin–orbit coupling, which would split Po 6p, Se 4p and Tl 6p.", "The remaining notes are on the crystal's structure and ground state.", "Nearly all the compounds of Po from which the hull is built are copies of like elements' compounds, so a missing competing phase is likelier than usual."], "values": {"filled_shells": {"Tl 6s": {"electrons_per_atom": 1.7, "centre_eV": -5.0, "lower_mark_eV": -7.0, "upper_mark_eV": -0.6}, "Tl 6p": {"electrons_per_atom": 1.2, "centre_eV": null, "lower_mark_eV": null, "upper_mark_eV": -1.2}, "Po 6p": {"electrons_per_atom": 3.2, "centre_eV": null, "lower_mark_eV": null, "upper_mark_eV": -1.4}, "Se 4p": {"electrons_per_atom": 4.4, "centre_eV": -2.72, "lower_mark_eV": -5.8, "upper_mark_eV": -0.9}}, "states_at_the_fermi_level_per_eV_per_atom": 0.49, "mean_states_per_eV_per_atom_in_ranges_from_the_fermi_level": {"−1.5 to 0 eV": 0.46, "−0.3 to 0 eV": 0.47, "0 to 0.3 eV": 0.46, "0 to 1.5 eV": 0.28}, "shares_at_the_fermi_level_percent": {"Se 4p": 54, "Tl 6s": 27, "Tl 6p": 9, "Po 6p": 6, "the rest": 4}, "states_at_the_fermi_level_per_eV_per_atom_of_its_element": {"Tl 6s": 0.33, "Tl 6p": 0.11, "Po 6p": 0.28, "Se 4p": 0.53}}, "structure": {"cell": {"a": 9.653, "c": 5.987}, "sites": [["Tl", "8h", 0.1973, 0.4041, 0], ["Po", "2a", 0, 0, 0], ["Se", "2b", 0, 0, 0.5], ["Se", "8h", 0.0985, 0.7162, 0]], "relaxed_in": "r²SCAN+rVV10", "starting_structure": "a guess, made by putting other elements into another crystal's structure, with its cell estimated from like compounds, by learned potentials and a fit to DFT's volumes"}, "ground_state": {"method": "r²SCAN+rVV10", "program": "our DFT code", "energy_above_hull_meV_per_atom": 35, "magnetic_order": "none"}, "notes_on_the_results": {"notes": ["Part of Tl 6p lies far down, among the s bands, which pull its lower mark down to −13.5 eV, and can pull its centre too, which comes out at −4.96 eV, so neither is given as a value.", "Part of Po 6p lies far down, among the s bands, which pull its lower mark down to −8.9 eV, and can pull its centre too, which comes out at −4.18 eV, so neither is given as a value.", "Within 1.5 eV of the Fermi level the density of states, per eV and atom and averaged over about 0.1 eV, is highest (0.88) at −1.45 eV. Within 1.5 eV of the Fermi level it is lowest (0.055) at +1.05 eV."]}, "run_times": {"this_property": ["Our DFT code, r²SCAN+rVV10 single point with density of states (10 atoms, 7×7×7 k-mesh, 13×13×13 k-mesh for the density of states): 50 s on 16 vCPUs (Intel Xeon)."]}}